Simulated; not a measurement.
{"material": "P4/mmm FePt(100) on C2/m Y₂Si₂O₇(110)", "family": "metals on semiconductors and insulators", "design": {"substrate": "Y2Si2O7", "film": "FePt", "fit": 1}, "method": "One abrupt interface between two stoichiometric slabs in vacuum, at 0 K, with the film strained to the substrate. Indices are on the axes of each space group's standard setting. Each crystal was relaxed beforehand in r²SCAN+rVV10 in VASP. The learned potential PET-MAD ranked its faces and endings, and with D3 chose the arrangement, and but for magnetic metals and some other magnets set the film's thinning and inner displacements and each slab's far face, which DFT holds as they are. r²SCAN+rVV10 in our DFT code (PAW, 480 eV, dipole correction) relaxed up to 6 Å on each side of the interface, and the same atoms of each slab alone, for up to three pairs of endings. The values are those of the pair with the highest work of separation less the cost of its two cuts, which is the potential's less what the bare slabs gain in DFT. Band edges are those of the unstrained bulk crystals in HSE06, plus any spin–orbit shift from r²SCAN in VASP, lined up by the atoms' potentials in each slab's middle, and followed to the interface along any field there.", "check_against_measurements": {"summary": "The barriers were compared with published measurements on 249 pairs, whatever face was measured and with a pair's two barriers related by its measured gap, and were 0.45 eV off for electrons and 0.53 for holes (root mean square), with the largest misses on wide gaps. Their differences between two substrates under one metal beat predicting none, though for electrons only narrowly without the gaps of over 5 eV, but those between two metals on one substrate didn't: they were 0.44 eV off against 0.38, though 70% of those measured at 0.2 eV or more had the right sign. The works were compared with those of 62 pairs, mostly from liquid drops on ceramics or glass and then raised by 28% (the median by which the solid metals' calculated surface energies exceed their liquids' measured surface tensions), and were 0.76 J/m² too high on average, most of all on nitrides, SiC and diamond, and their differences were worse than predicting none (1.04 against 0.54 J/m²). The dipole is unchecked. Where two metals' barriers were calculated to differ by 0.65 eV or more, the measured difference was typically a third of that, so a ranking of metals is the calculation's, and may not hold in real contacts. The 25 electron barriers that were calculated at 0.6 eV or less, with 1.5 eV or more for holes, were 0.5 eV too low on average. About a fifth of the library was added after this comparison: most of its magnets, ordered alloys and semimetals, every crystal of over 24 atoms, and those with Pr, Nd or a noble gas. Eleven electron barriers with those metals, seven of them Cr's, were then 0.77 eV off, or 0.43 without Cr on BN, which was 2.2 eV too low. Three more were stopped unfinished.", "properties": {"electron barrier": {"bar": "missed, with an error in a change of substrate of 0.63 eV, against a bar of 0.40 and 1.31 for predicting no change", "least_change_taken_as_resolved": "0.65 eV"}, "hole barrier": {"bar": "missed, with an error in a change of substrate of 0.80 eV, against a bar of 0.40 and 1.71 for predicting no change", "least_change_taken_as_resolved": "0.8 eV"}}, "failed": {"a barrier's change between two metals on one substrate": "an error of 0.44 eV, against a bar of 0.40 and 0.38 for predicting no change", "work of separation": "an error in a change of 1.04 J/m², against a bar of 0.45 and 0.54 for predicting no change"}}, "known_limit": "Against measurements of liquid metals on crystals with a gap, this method's works of separation did worse than predicting no change. They are those of ideal, clean faces, and can be many times the measured ones, above all on diamond, SiC and nitrides.", "warnings": ["Nothing tests how far the two crystals would react in time, or whether this interface could be grown. Other faces, endings or oxygen contents can give very different values."], "substrate": {"formula": "Y2Si2O7", "space_group": "C2/m", "lattice_lengths_A": [6.876, 8.965, 4.718], "face": "(110)", "cells_in_the_ending": 1, "outer_planes_before_relaxing": "O₂, Y at 0.4 Å, Si at 0.9 Å, O at 1.6 Å", "on_the_relaxed_bare_face": "each element's outermost atom lies at a depth of 0.0 Å for O, 0.6 Å for Y and 0.9 Å for Si", "hse06_gap_eV": 6.62, "r2scan_rvv10_gap_without_spin_orbit_coupling_eV": 5.37, "spin_orbit_coupling_included": true, "bare_ionisation_energy_eV": 7.84, "bare_electron_affinity_eV": 1.22}, "film": {"formula": "FePt", "space_group": "P4/mmm", "lattice_lengths_A": [2.727, 2.727, 3.709], "face": "(100)", "cells_in_the_ending": 1, "outer_planes_before_relaxing": "Fe, Pt at 1.4 Å, Fe at 2.7 Å", "on_the_relaxed_bare_face": "each element's outermost atom lies at a depth of 0.0 Å for Fe and 1.0 Å for Pt", "note": "The lattice lengths are the unstrained crystal's, and the bare levels the strained film's.", "bare_work_function_eV": 4.11}, "fit": "5 cells of FePt(100) on 2 of Y₂Si₂O₇(110), with [011] along [001], in 52.9 Å² and 138 atoms; the film is strained by +3.4% and +1.1% in the plane and −2.5% along its normal", "values": {"electron_barrier_eV": 1.76, "hole_barrier_eV": 4.85, "work_of_separation_J_per_m2": 1.05, "shortest_distance_across_A": 2.01, "interface_dipole_eV": 1.13}, "standard_errors": {}, "definitions": {"electron_barrier_eV": "The substrate's conduction edge less the Fermi level.", "hole_barrier_eV": "The Fermi level less the substrate's valence edge.", "work_of_separation_J_per_m2": "The energy to part the interface into two relaxed slabs, with the film still strained.", "shortest_distance_across_A": "The shortest distance between an atom of the substrate and one of the film.", "interface_dipole_eV": "How far joining raises the film's levels against the substrate's, from where a common vacuum level puts them."}, "search": ["the learned potential PET-MAD, with D3's dispersion, relaxed 32 placings of 2 pairs of endings, and has a work of separation of 1.71 J/m² for this one", "Y₂Si₂O₇ ends, before relaxing and in one cell of its face, in O₂, Y at 0.4 Å, Si at 0.9 Å, O at 1.6 Å", "FePt ends, before relaxing and in one cell of its face, in Fe, Pt at 1.4 Å, Fe at 2.7 Å", "FePt's (100) is (110) on the fcc-like axes that are often used for it", "the potential has no spin, and was given Cr in place of Fe", "in the search, ferromagnetic FePt kept its bulk's structure throughout"], "other_endings": ["in the same DFT with FePt ending in Pt, Fe at 1.4 Å, Pt at 2.7 Å, which ranks 0.22 J/m² behind: electron barrier 2.64 eV, hole barrier 3.98 eV, dipole +0.75 eV and work of separation 1.23 J/m², with a bare work function of 4.61 eV for FePt and Pt–O nearest across (its joined cell's furthest atom, of O, moved 0.49 Å)"], "bonding": "shortest distance across 2.01 Å (Fe–O, the film's atom first); contacts within 1.17 times their covalent radii and 0.7 Å of both atoms' shortest: Fe–O 5.7 per nm² at 2.01–2.26 Å, Fe–Y 3.8 per nm² at 2.87–2.91 Å", "structure": {"cell_A": [[4.718, 0.0, 0.0], [-1.398, 11.211, 0.0], [0.0, 0.0, 48.0]], "symbols": "O O Y Si O O O Si Y O O O O Y Si O O O Si Y O O O O Y Si O O O Si Y O O O O Y Si O O O Si Y O O O O Y Si O O O Si Y O O O O Y Si O O O Si Y O O O O Y Si O O O Si Y O O O O Y Si O O O Si Y O O Pt Fe Pt Fe Pt Fe Pt Fe Pt Fe Pt Fe Pt Fe Pt Fe Pt Fe Pt Fe Pt Fe Pt Fe Pt Fe Pt Fe Pt Fe Pt Fe Pt Fe Pt Fe Pt Fe Pt Fe Pt Fe Pt Fe Pt Fe Pt Fe Pt Fe", "substrate_atoms": 88, "positions_from_the_learned_potential_A": [[2.84, 0.4, 7.2], [4.33, 2.73, 6.94], [1.14, 4.12, 7.55], [3.5, 1.7, 7.88], [2.37, 2.68, 8.61], [4.45, 1.18, 9.14], [0.44, 4.53, 9.55], [0.26, 0.11, 10.26], [1.89, 3.09, 10.75], [3.04, 5.03, 11.05], [1.18, 1.02, 11.26], [3.34, 2.36, 12.4], [0.75, 4.02, 12.43], [2.62, 0.29, 12.83], [4.26, 3.36, 13.31], [3.34, 4.51, 14.01], [0.26, 2.48, 14.48], [1.9, 0.45, 14.95], [0.98, 1.6, 15.65], [2.62, 4.67, 16.13], [4.49, 0.94, 16.53], [1.9, 2.6, 16.56], [4.04, 3.93, 17.79], [1.45, 5.58, 17.82], [3.32, 1.85, 18.22], [0.25, 4.93, 18.69], [0.02, 0.46, 19.4], [0.96, 4.04, 19.86], [2.6, 2.02, 20.33], [1.68, 3.16, 21.04], [4.02, 0.63, 21.51], [0.48, 2.51, 21.91], [2.6, 4.16, 21.94], [0.0, 5.53, 23.12], [2.88, 1.49, 23.36], [4.05, 3.43, 23.57], [1.63, 0.88, 24.2], [0.7, 2.04, 24.86], [1.38, 5.51, 25.27], [3.38, 3.85, 25.64], [2.31, 4.82, 26.39], [-0.15, 2.45, 26.89], [1.39, 3.9, 27.34], [4.07, 0.2, 27.48], [2.14, 6.01, 7.2], [3.63, 8.33, 6.94], [0.44, 9.73, 7.55], [2.8, 7.31, 7.88], [1.67, 8.29, 8.61], [3.75, 6.79, 9.14], [-0.26, 10.13, 9.55], [-0.44, 5.72, 10.26], [1.19, 8.7, 10.75], [2.34, 10.64, 11.05], [0.48, 6.63, 11.26], [2.64, 7.97, 12.4], [0.05, 9.62, 12.43], [1.92, 5.89, 12.83], [3.57, 8.97, 13.31], [2.64, 10.11, 14.01], [-0.44, 8.09, 14.48], [1.2, 6.06, 14.95], [0.28, 7.2, 15.65], [1.92, 10.28, 16.13], [3.79, 6.55, 16.53], [1.2, 8.2, 16.56], [3.34, 9.53, 17.79], [0.75, 11.19, 17.82], [2.62, 7.45, 18.22], [-0.45, 10.53, 18.69], [-0.68, 6.07, 19.4], [0.26, 9.65, 19.86], [1.9, 7.62, 20.33], [0.98, 8.77, 21.04], [3.32, 6.24, 21.51], [-0.22, 8.11, 21.91], [1.9, 9.77, 21.94], [-0.64, 11.12, 23.22], [2.16, 7.12, 23.3], [3.34, 9.04, 23.54], [0.88, 6.51, 24.08], [0.01, 7.68, 24.81], [2.22, 0.01, 25.5], [2.87, 9.56, 25.61], [1.82, 10.41, 26.48], [-0.89, 7.95, 26.86], [1.13, 9.23, 27.45], [3.08, 5.96, 27.24], [-0.26, 3.33, 41.06], [2.1, 3.33, 39.73], [-0.26, 3.33, 38.4], [2.1, 3.33, 37.07], [-0.26, 3.33, 35.74], [2.1, 3.33, 34.41], [-0.26, 3.33, 33.08], [2.1, 3.33, 31.75], [-0.26, 3.33, 30.42], [2.1, 3.33, 29.09], [1.34, 5.57, 41.06], [3.7, 5.57, 39.73], [1.34, 5.57, 38.4], [3.7, 5.57, 37.07], [1.34, 5.57, 35.74], [3.7, 5.57, 34.41], [1.34, 5.57, 33.08], [3.7, 5.57, 31.75], [1.34, 5.57, 30.42], [3.7, 5.57, 29.09], [-0.16, 10.05, 41.06], [2.2, 10.05, 39.73], [-0.16, 10.05, 38.4], [2.2, 10.05, 37.07], [-0.16, 10.05, 35.74], [2.2, 10.05, 34.41], [-0.16, 10.05, 33.08], [2.2, 10.05, 31.75], [-0.16, 10.05, 30.42], [2.2, 10.05, 29.09], [2.95, 7.81, 41.06], [0.59, 7.81, 39.73], [2.95, 7.81, 38.4], [0.59, 7.81, 37.07], [2.95, 7.81, 35.74], [0.59, 7.81, 34.41], [2.95, 7.81, 33.08], [0.59, 7.81, 31.75], [2.95, 7.81, 30.42], [0.59, 7.81, 29.09], [2.85, 1.09, 41.06], [0.49, 1.09, 39.73], [2.85, 1.09, 38.4], [0.49, 1.09, 37.07], [2.85, 1.09, 35.74], [0.49, 1.09, 34.41], [2.85, 1.09, 33.08], [0.49, 1.09, 31.75], [2.85, 1.09, 30.42], [0.49, 1.09, 29.09]], "relaxed_positions_A": [[2.84, 0.4, 7.2], [4.33, 2.73, 6.94], [1.14, 4.12, 7.55], [3.5, 1.7, 7.88], [2.37, 2.68, 8.61], [4.45, 1.18, 9.14], [0.44, 4.53, 9.55], [0.26, 0.11, 10.26], [1.89, 3.09, 10.75], [3.04, 5.03, 11.05], [1.18, 1.02, 11.26], [3.34, 2.36, 12.4], [0.75, 4.02, 12.43], [2.62, 0.29, 12.83], [4.26, 3.36, 13.31], [3.34, 4.51, 14.01], [0.26, 2.48, 14.48], [1.9, 0.45, 14.95], [0.98, 1.6, 15.65], [2.62, 4.67, 16.13], [4.49, 0.94, 16.53], [1.9, 2.6, 16.56], [4.04, 3.93, 17.79], [1.45, 5.58, 17.82], [3.32, 1.85, 18.22], [0.25, 4.93, 18.69], [0.02, 0.46, 19.4], [0.96, 4.04, 19.86], [2.6, 2.02, 20.33], [1.68, 3.16, 21.04], [4.02, 0.63, 21.51], [0.48, 2.51, 21.91], [2.6, 4.16, 21.94], [0.02, 5.53, 23.11], [2.88, 1.51, 23.29], [4.07, 3.43, 23.58], [1.63, 0.84, 24.09], [0.76, 2.01, 24.83], [1.51, 5.42, 25.22], [3.58, 3.88, 25.67], [2.46, 4.82, 26.38], [-0.04, 2.41, 26.9], [1.63, 3.79, 27.32], [3.82, 0.44, 27.17], [2.14, 6.01, 7.2], [3.63, 8.33, 6.94], [0.44, 9.73, 7.55], [2.8, 7.31, 7.88], [1.67, 8.29, 8.61], [3.75, 6.79, 9.14], [-0.26, 10.13, 9.55], [-0.44, 5.72, 10.26], [1.19, 8.7, 10.75], [2.34, 10.64, 11.05], [0.48, 6.63, 11.26], [2.64, 7.97, 12.4], [0.05, 9.62, 12.43], [1.92, 5.89, 12.83], [3.57, 8.97, 13.31], [2.64, 10.11, 14.01], [-0.44, 8.09, 14.48], [1.2, 6.06, 14.95], [0.28, 7.2, 15.65], [1.92, 10.28, 16.13], [3.79, 6.55, 16.53], [1.2, 8.2, 16.56], [3.34, 9.53, 17.79], [0.75, 11.19, 17.82], [2.62, 7.45, 18.22], [-0.45, 10.53, 18.69], [-0.68, 6.07, 19.4], [0.26, 9.65, 19.86], [1.9, 7.62, 20.33], [0.98, 8.77, 21.04], [3.32, 6.24, 21.51], [-0.22, 8.11, 21.91], [1.9, 9.77, 21.94], [-0.68, 11.13, 23.09], [2.17, 7.13, 23.28], [3.37, 9.04, 23.58], [0.93, 6.47, 24.09], [0.05, 7.62, 24.84], [2.17, -0.25, 25.18], [2.87, 9.46, 25.68], [1.74, 10.42, 26.38], [-0.72, 8.04, 26.92], [0.97, 9.42, 27.4], [3.17, 6.01, 27.21], [-0.53, 3.5, 41.18], [1.83, 3.5, 39.85], [-0.53, 3.5, 38.52], [1.83, 3.5, 37.19], [-0.53, 3.5, 35.86], [1.83, 3.5, 34.53], [-0.54, 3.51, 33.16], [1.8, 3.51, 31.89], [-0.62, 3.54, 30.35], [1.72, 3.44, 29.3], [1.07, 5.75, 41.18], [3.43, 5.75, 39.85], [1.07, 5.75, 38.52], [3.43, 5.75, 37.19], [1.07, 5.75, 35.86], [3.43, 5.75, 34.53], [1.09, 5.74, 33.18], [3.47, 5.75, 31.87], [1.15, 5.72, 30.43], [3.57, 5.86, 29.24], [-0.43, 10.23, 41.18], [1.93, 10.23, 39.85], [-0.43, 10.23, 38.52], [1.93, 10.23, 37.19], [-0.43, 10.23, 35.86], [1.93, 10.23, 34.53], [-0.44, 10.23, 33.2], [1.9, 10.21, 31.83], [-0.47, 10.23, 30.48], [1.85, 10.23, 29.32], [2.68, 7.99, 41.18], [0.32, 7.99, 39.85], [2.68, 7.99, 38.52], [0.32, 7.99, 37.19], [2.68, 7.99, 35.86], [0.32, 7.99, 34.53], [2.7, 7.98, 33.18], [0.38, 8.01, 31.95], [2.78, 7.97, 30.43], [0.43, 8.0, 29.55], [2.58, 1.26, 41.18], [0.22, 1.26, 39.85], [2.58, 1.26, 38.52], [0.22, 1.26, 37.19], [2.58, 1.26, 35.86], [0.22, 1.26, 34.53], [2.57, 1.26, 33.19], [0.17, 1.24, 31.93], [2.49, 1.29, 30.47], [0.14, 1.21, 29.54]], "largest_force_eV_per_A": 0.045}, "run_times": ["structure search with the learned potential PET-MAD and D3 (138 atoms): 283 s on 16 vCPUs (AMD EPYC).", "r²SCAN+rVV10 potentials and edges of a bulk crystal in our DFT code (11 atoms): 6 s on 16 vCPUs (AMD EPYC).", "HSE06 band edges of a bulk crystal in our DFT code (11 atoms): 8 s on 16 vCPUs (AMD EPYC).", "r²SCAN+rVV10 relaxation of a slab in our DFT code, 6 runs (50 to 138 atoms): 62 to 3,203 s each on 16 vCPUs (AMD EPYC, Intel Xeon).", "r²SCAN+rVV10 single point of a slab in our DFT code, 2 runs (138 atoms): 567 to 618 s each on 60 vCPUs (Intel Xeon).", "r²SCAN+rVV10 single point of a slab in our DFT code, 3 runs (50 to 88 atoms): 122 to 229 s each on 16 vCPUs (Intel Xeon)."]}